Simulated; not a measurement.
{"formula": "Y8Ge3Te5", "space_group": "R-3m", "property": "orbital make-up of the electronic states", "method": {"name": "r²SCAN+rVV10, with Löwdin's projections of the states", "program": "our DFT code", "known_error": "In our tests on 61 crystals, our DFT code and VASP agreed within 0.05 eV on a centre and 1 point on a share nine times in ten, but another choice of orbitals often changes a share by 10 to 60% of itself, and typically moves a centre by 0.1 eV, or by 0.3 for an early metal's d and 0.7 for a metal's p."}, "notes": ["Our DFT code projects the states on free atoms' orbitals, made orthogonal by Löwdin's method, and our own script averages over energy, so counts and shares are approximate.", "A shell's centre is the mean energy of the middle 80% of its filled states, over all its element's atoms, and its marks are the means around their 10% and 90% points. Its count includes its share of the bonds, so a formally empty shell has one too.", "Energies are from the Fermi level, and states are counted down to −17 eV. A shell may have gaps between its marks, so its centre is a mean and needn't be a level. Weight in a distant band can pull a mark far out, and the centre too.", "Densities of states are of both spins, and are converged to about 5%, except beside narrow peaks and in dips. Those at the Fermi level are averaged over about 0.1 eV, so beside a steep edge they take in its tail.", "The rest of the states lies in shells that aren't named, such as most elements' outer s, or in no orbital, as between the atoms. Most metals' empty p shells aren't projected on, so their neighbours' counts and shares take in part of that weight.", "The d shell of Y is wide enough to take in part of the neighbours' states, so its weight in the filled states and at the Fermi level can be too high.", "These states are calculated without spin–orbit coupling, which would split Te 5p."], "structure": {"cell": {"a": 8.527, "c": 21.198}, "sites": [["Y", "6c", 0, 0, 0.24], ["Y", "18h", 0.1584, 0.8416, 0.0918], ["Ge", "9d", 0.5, 0, 0.5], ["Te", "3a", 0, 0, 0], ["Te", "3b", 0, 0, 0.5], ["Te", "9e", 0.5, 0, 0]], "relaxed_in": "r²SCAN+rVV10", "starting_structure": "a guess, made by putting other elements into another crystal's structure, and relaxing or resizing it with learned potentials"}, "values": {"filled_shells": {"Y 4d": {"electrons_per_atom": 2.0, "centre_eV": null, "lower_mark_eV": null, "upper_mark_eV": -0.8}, "Ge 4s": {"electrons_per_atom": 1.4, "centre_eV": -8.36, "lower_mark_eV": -8.7, "upper_mark_eV": -7.4}, "Ge 4p": {"electrons_per_atom": 3.3, "centre_eV": -1.92, "lower_mark_eV": -3.4, "upper_mark_eV": -1.2}, "Te 5s": {"electrons_per_atom": 1.6, "centre_eV": -12.42, "lower_mark_eV": -12.9, "upper_mark_eV": -11.9}, "Te 5p": {"electrons_per_atom": 4.6, "centre_eV": -4.08, "lower_mark_eV": -5.2, "upper_mark_eV": -2.7}}, "states_at_the_fermi_level_per_eV_per_atom": 0.26, "mean_states_per_eV_per_atom_in_ranges_from_the_fermi_level": {"−1.5 to 0 eV": 0.25, "−0.3 to 0 eV": 0.21, "0 to 0.3 eV": 0.35, "0 to 1.5 eV": 0.48}, "shares_at_the_fermi_level_percent": {"Y 4d": 82, "Te 5p": 7, "Ge 4p": 6, "the rest": 5}, "states_at_the_fermi_level_per_eV_per_atom_of_its_element": {"Y 4d": 0.42, "Ge 4s": 0.002, "Ge 4p": 0.081, "Te 5s": 0.002, "Te 5p": 0.056}}, "ground_state": {"method": "r²SCAN+rVV10", "program": "our DFT code", "energy_above_hull_meV_per_atom": 0, "magnetic_order": "none"}, "notes_on_the_results": {"notes": ["Part of Y 4d lies far down, among the s bands, which pull its lower mark down to −8.3 eV, and can pull its centre too, which comes out at −3.05 eV, so neither is given as a value.", "Within 1.5 eV of the Fermi level the density of states, per eV and atom and averaged over about 0.1 eV, is highest (0.81) at the upper end of that range. Within 1.5 eV of the Fermi level it is lowest (0.082) at −0.80 eV."]}, "run_times": {"this_property": ["Our DFT code, r²SCAN+rVV10 single point with density of states (16 atoms, 5×5×5 k-mesh, 10×10×10 k-mesh for the density of states): 50 s on 16 vCPUs (AMD EPYC)."]}}